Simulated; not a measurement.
{"material": "F-43m AlP(110) on Pnma GdGaO₃(001)", "family": "junctions of semiconductors and insulators", "design": {"substrate": "GdGaO3", "film": "AlP", "fit": 1}, "method": "One abrupt interface between two stoichiometric slabs in vacuum, at 0 K, with the film strained to the substrate. Indices are on the axes of each space group's standard setting. Each crystal was relaxed beforehand in r²SCAN+rVV10 in VASP. The learned potential PET-MAD ranked its faces and endings, and with D3 chose the arrangement, and but for magnetic metals and some other magnets set the film's thinning and inner displacements and each slab's far face, which DFT holds as they are. r²SCAN+rVV10 in our DFT code (PAW, 480 eV, dipole correction) relaxed up to 6 Å on each side of the interface, and the same atoms of each slab alone, for up to three pairs of endings. The values are those of the pair with the highest work of separation less the cost of its two cuts, which is the potential's less what the bare slabs gain in DFT. Band edges are those of the unstrained bulk crystals in HSE06, plus any spin–orbit shift from r²SCAN in VASP, lined up by the atoms' potentials in each slab's middle, and followed to the interface along any field there.", "check_against_measurements": {"summary": "The valence offsets were compared with published measurements on 103 pairs, whatever face was measured, and the conduction offsets on 40, many of them derived from measured gaps. They were 0.91 and 0.93 eV off (root mean square). Half of the valence offsets were within 0.38 eV, but 19 missed by over 1 eV, and the worst by 3.9 eV. Sorted afterwards, those with a face that is said to be made neutral by a partly filled plane, or with a warning of a field, did no better than predicting no change, and those with a gap of over 6 eV were about 1.2 eV off. The work and the dipole are unchecked. About a fifth of the library was added after this comparison: most of its magnets, ordered alloys and semimetals, every crystal of over 24 atoms, and those with Pr, Nd or a noble gas.", "properties": {"valence offset": {"bar": "missed, with a mean error in a change of 0.92 eV, against a bar of 0.35 and 1.76 for predicting no change", "least_change_taken_as_resolved": "0.95 eV"}, "conduction offset": {"bar": "missed, with a mean error in a change of 0.70 eV, against a bar of 0.35 and 1.42 for predicting no change", "least_change_taken_as_resolved": "0.95 eV"}}}, "known_limit": "Where our DFT code holds a lanthanide's 4f shell in the core, it uses pslibrary's PAW files with an added f projector. That projector was set by agreement with VASP, so a repeat in VASP isn't wholly independent. Our DFT code often warns that a k-mesh, which is shifted off Γ, lacks the crystal's symmetry. For 107 bulk crystals with that warning, the HSE06 gaps were within 0.1 eV of VASP's. Its effect on the slabs is untested.", "warnings": ["The 4f electrons of Gd are held in the core, as for a trivalent atom, by pslibrary's PAW files with an added f projector that was set by agreement with VASP.", "Nothing tests how far the two crystals would react in time, or whether this interface could be grown. Other faces, endings or oxygen contents can give very different values."], "substrate": {"formula": "GdGaO3", "space_group": "Pnma", "lattice_lengths_A": [5.528, 7.578, 5.285], "face": "(001)", "cells_in_the_ending": 1, "outer_planes_before_relaxing": "O₂, O at 0.5 Å, Gd₂Ga₂ at 1.0 Å, O at 1.6 Å", "on_the_relaxed_bare_face": "each element's outermost atom lies at a depth of 0.0 Å for O, 0.8 Å for Gd and 0.9 Å for Ga", "hse06_gap_eV": 5.82, "r2scan_rvv10_gap_without_spin_orbit_coupling_eV": 4.77, "spin_orbit_coupling_included": true, "bare_ionisation_energy_eV": 7.56, "bare_electron_affinity_eV": 1.74}, "film": {"formula": "AlP", "space_group": "F-43m", "lattice_lengths_A": [5.464, 5.464, 5.464], "face": "(110)", "cells_in_the_ending": 1, "outer_planes_before_relaxing": "AlP, AlP at 1.9 Å", "on_the_relaxed_bare_face": "each element's outermost atom lies at a depth of 0.0 Å for P and 0.6 Å for Al", "note": "The lattice lengths are the unstrained crystal's, and the bare levels the strained film's.", "hse06_gap_eV": 2.27, "r2scan_rvv10_gap_without_spin_orbit_coupling_eV": 1.86, "spin_orbit_coupling_included": false, "bare_ionisation_energy_eV": 6.27, "bare_electron_affinity_eV": 4.0}, "fit": "2 cells of AlP(110) on 1 of GdGaO₃(001), with [001] along [100], in 41.9 Å² and 110 atoms; the film is strained by +1.2% and −1.9% in the plane and +0.0% along its normal", "values": {"valence_offset_eV": 2.46, "conduction_offset_eV": -1.1, "work_of_separation_J_per_m2": 2.13, "shortest_distance_across_A": 1.84, "interface_dipole_eV": 1.16, "alignment": "straddling (type I), with the lower conduction edge in AlP and the higher valence edge in AlP"}, "standard_errors": {}, "definitions": {"valence_offset_eV": "The film's valence edge less the substrate's.", "conduction_offset_eV": "The film's conduction edge less the substrate's.", "work_of_separation_J_per_m2": "The energy to part the interface into two relaxed slabs, with the film still strained.", "shortest_distance_across_A": "The shortest distance between an atom of the substrate and one of the film.", "interface_dipole_eV": "How far joining raises the film's levels against the substrate's, from where a common vacuum level puts them."}, "search": ["the learned potential PET-MAD, with D3's dispersion, relaxed 32 placings, and has a work of separation of 2.13 J/m² for this one", "GdGaO₃ ends, before relaxing and in one cell of its face, in O₂, O at 0.5 Å, Gd₂Ga₂ at 1.0 Å, O at 1.6 Å", "AlP ends, before relaxing and in one cell of its face, in AlP, AlP at 1.9 Å", "the potential has no spin, and was given Y in place of Gd"], "other_endings": [], "bonding": "shortest distance across 1.84 Å (Al–O, the film's atom first); contacts within 1.17 times their covalent radii and 0.7 Å of both atoms' shortest: Al–O 7.2 per nm² at 1.84–1.87 Å, P–Gd 9.5 per nm² at 3.08–3.09 Å", "structure": {"cell_A": [[5.528, 0.0, 0.0], [0.0, 7.578, 0.0], [0.0, 0.0, 50.4]], "symbols": "O O O Gd Ga Ga Gd O O O O O O Gd Ga Ga Gd O O O O O O Gd Ga Ga Gd O O O O O O Gd Ga Ga Gd O O O O O O Gd Ga Ga Gd O O O O O O Gd Ga Ga Gd O O O O O O Gd Ga Ga Gd O O O Al P Al P Al P Al P Al P Al P Al P Al P Al P Al P Al P Al P Al P Al P Al P Al P Al P Al P Al P Al P", "substrate_atoms": 70, "positions_from_the_learned_potential_A": [[1.83, 3.61, 7.04], [1.83, 0.18, 7.04], [0.12, 5.68, 7.45], [2.92, 1.9, 7.81], [0.16, 7.55, 7.94], [0.17, 3.82, 7.94], [2.43, 5.69, 7.84], [5.22, 1.9, 8.12], [3.9, 4.18, 8.89], [3.9, 7.19, 8.89], [1.07, 4.14, 9.6], [1.08, 7.22, 9.6], [2.54, 1.89, 9.95], [5.15, 5.68, 10.38], [2.78, 7.57, 10.5], [2.78, 3.8, 10.5], [0.34, 1.89, 10.61], [2.97, 5.68, 11.06], [4.41, 3.35, 11.56], [4.41, 0.44, 11.56], [1.66, 3.4, 12.09], [1.66, 0.39, 12.09], [0.17, 5.68, 12.61], [3.11, 1.89, 13.05], [0.0, 0.0, 13.14], [0.0, 3.79, 13.14], [2.42, 5.68, 13.23], [5.36, 1.89, 13.67], [3.87, 4.18, 14.19], [3.87, 7.19, 14.19], [1.11, 4.18, 14.73], [1.11, 7.19, 14.73], [2.6, 1.89, 15.25], [5.18, 5.68, 15.69], [2.76, 0.0, 15.78], [2.76, 3.79, 15.78], [0.35, 1.89, 15.87], [2.93, 5.68, 16.31], [4.42, 3.4, 16.83], [4.42, 0.39, 16.83], [1.66, 3.4, 17.38], [1.66, 0.39, 17.38], [0.17, 5.68, 17.9], [3.11, 1.89, 18.34], [0.0, 0.0, 18.42], [0.0, 3.79, 18.42], [2.42, 5.68, 18.51], [5.36, 1.89, 18.95], [3.85, 4.2, 19.44], [3.85, 7.17, 19.44], [1.12, 4.19, 20.04], [1.12, 7.18, 20.04], [2.57, 1.89, 20.51], [5.15, 5.68, 20.89], [2.78, 0.03, 21.09], [2.78, 3.76, 21.09], [0.37, 1.89, 21.09], [2.95, 5.68, 21.64], [4.51, 3.46, 21.93], [4.52, 0.33, 21.93], [1.67, 3.32, 22.77], [1.68, 0.46, 22.77], [0.27, 5.68, 23.08], [2.67, 1.89, 24.2], [5.4, 7.56, 23.55], [5.4, 3.8, 23.55], [2.39, 5.68, 23.78], [4.95, 1.89, 24.23], [3.98, 4.36, 24.68], [3.97, 7.01, 24.68], [2.87, 7.57, 42.74], [4.0, 5.67, 43.36], [5.22, 5.67, 41.34], [1.09, 7.56, 41.24], [2.47, 7.57, 39.31], [3.88, 5.67, 39.35], [5.22, 5.67, 37.4], [1.09, 7.57, 37.4], [2.46, 7.57, 35.47], [3.86, 5.67, 35.47], [5.22, 5.67, 33.54], [1.09, 7.57, 33.54], [2.46, 7.57, 31.61], [3.86, 5.67, 31.61], [5.26, 5.68, 29.7], [1.08, 0.01, 29.7], [2.47, 7.53, 27.79], [3.86, 5.68, 27.83], [4.81, 5.68, 25.7], [1.12, 7.49, 25.9], [2.87, 3.78, 42.74], [4.0, 1.88, 43.36], [5.22, 1.88, 41.34], [1.09, 3.78, 41.24], [2.47, 3.78, 39.31], [3.88, 1.88, 39.35], [5.22, 1.88, 37.4], [1.09, 3.78, 37.4], [2.46, 3.78, 35.47], [3.86, 1.88, 35.47], [5.22, 1.88, 33.54], [1.09, 3.78, 33.54], [2.46, 3.78, 31.61], [3.86, 1.88, 31.61], [5.2, 1.89, 29.66], [1.08, 3.76, 29.7], [2.47, 3.83, 27.79], [3.81, 1.89, 27.7], [5.45, 1.89, 26.0], [1.12, 3.88, 25.9]], "relaxed_positions_A": [[1.83, 3.61, 7.04], [1.83, 0.18, 7.04], [0.12, 5.68, 7.45], [2.92, 1.9, 7.81], [0.16, 7.55, 7.94], [0.17, 3.82, 7.94], [2.43, 5.69, 7.84], [5.22, 1.9, 8.12], [3.9, 4.18, 8.89], [3.9, 7.19, 8.89], [1.07, 4.14, 9.6], [1.08, 7.22, 9.6], [2.54, 1.89, 9.95], [5.15, 5.68, 10.38], [2.78, 7.57, 10.5], [2.78, 3.8, 10.5], [0.34, 1.89, 10.61], [2.97, 5.68, 11.06], [4.41, 3.35, 11.56], [4.41, 0.44, 11.56], [1.66, 3.4, 12.09], [1.66, 0.39, 12.09], [0.17, 5.68, 12.61], [3.11, 1.89, 13.05], [0.0, 0.0, 13.14], [0.0, 3.79, 13.14], [2.42, 5.68, 13.23], [5.36, 1.89, 13.67], [3.87, 4.18, 14.19], [3.87, 7.19, 14.19], [1.11, 4.18, 14.73], [1.11, 7.19, 14.73], [2.6, 1.89, 15.25], [5.18, 5.68, 15.69], [2.76, 0.0, 15.78], [2.76, 3.79, 15.78], [0.35, 1.89, 15.87], [2.93, 5.68, 16.31], [4.42, 3.4, 16.83], [4.42, 0.39, 16.83], [1.66, 3.4, 17.38], [1.66, 0.39, 17.38], [0.17, 5.68, 17.9], [3.11, 1.89, 18.34], [0.0, 0.0, 18.42], [0.0, 3.79, 18.42], [2.42, 5.68, 18.51], [5.36, 1.89, 18.95], [3.86, 4.18, 19.45], [3.86, 7.19, 19.45], [1.12, 4.16, 20.03], [1.12, 7.2, 20.03], [2.59, 1.89, 20.54], [5.16, 5.68, 20.92], [2.77, 0.03, 21.1], [2.77, 3.76, 21.1], [0.35, 1.89, 21.12], [2.91, 5.68, 21.6], [4.48, 3.48, 21.99], [4.48, 0.31, 21.99], [1.66, 3.34, 22.77], [1.66, 0.45, 22.77], [0.25, 5.68, 23.12], [2.7, 1.89, 24.21], [5.4, 7.56, 23.59], [5.4, 3.8, 23.59], [2.42, 5.68, 23.78], [5.01, 1.89, 24.26], [3.99, 4.35, 24.73], [3.99, 7.02, 24.73], [2.89, 7.58, 42.83], [4.03, 5.68, 43.45], [5.24, 5.68, 41.42], [1.11, 7.58, 41.33], [2.5, 7.58, 39.39], [3.9, 5.68, 39.44], [5.24, 5.68, 37.49], [1.11, 7.58, 37.49], [2.48, 7.58, 35.56], [3.88, 5.68, 35.56], [5.24, 5.68, 33.63], [1.11, 7.58, 33.63], [2.48, 7.58, 31.7], [3.88, 5.68, 31.7], [5.28, 5.68, 29.78], [1.11, 0.02, 29.77], [2.49, 7.53, 27.85], [3.89, 5.68, 27.9], [4.83, 5.68, 25.75], [1.14, 7.47, 25.95], [2.89, 3.79, 42.83], [4.03, 1.89, 43.45], [5.24, 1.89, 41.42], [1.11, 3.79, 41.33], [2.5, 3.79, 39.39], [3.9, 1.89, 39.44], [5.24, 1.89, 37.49], [1.11, 3.79, 37.49], [2.48, 3.79, 35.56], [3.88, 1.89, 35.56], [5.24, 1.89, 33.63], [1.11, 3.79, 33.63], [2.48, 3.79, 31.7], [3.88, 1.89, 31.7], [5.21, 1.89, 29.73], [1.11, 3.77, 29.77], [2.49, 3.83, 27.85], [3.84, 1.89, 27.76], [5.47, 1.89, 26.04], [1.14, 3.89, 25.95]], "largest_force_eV_per_A": 0.061}, "run_times": ["structure search with the learned potential PET-MAD and D3 (110 atoms): 258 s on 16 vCPUs (AMD EPYC).", "r²SCAN+rVV10 potentials and edges of a bulk crystal in our DFT code (20 atoms): 6 s on 16 vCPUs (AMD EPYC).", "HSE06 band edges of a bulk crystal in our DFT code (20 atoms): 21 s on 60 vCPUs (AMD EPYC).", "r²SCAN+rVV10 potentials and edges of a bulk crystal in our DFT code (2 atoms): 12 s on 16 vCPUs (AMD EPYC).", "HSE06 band edges of a bulk crystal in our DFT code (2 atoms): 4 s on 16 vCPUs (AMD EPYC).", "r²SCAN+rVV10 relaxation of a slab in our DFT code, 2 runs (70 to 110 atoms): 206 to 453 s each on 16 vCPUs (Intel Xeon).", "r²SCAN+rVV10 single point of a slab in our DFT code, 2 runs (70 to 110 atoms): 72 to 256 s each on 16 vCPUs (AMD EPYC, Intel Xeon).", "r²SCAN+rVV10 relaxation of a slab in our DFT code (40 atoms): 36 s on 16 vCPUs (Intel Xeon).", "r²SCAN+rVV10 single point of a slab in our DFT code (40 atoms): 19 s on 16 vCPUs (Intel Xeon)."]}